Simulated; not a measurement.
{"series": "Adsorption of SiH2Cl2 on bare Al₂O₃", "what_changes": "its form and face", "about": "These values are gathered from the members' own records, and the series may have further members that aren't given here. A pair of members is compared in the methods that have both. The methods disagree on it if two put it in opposite orders, each by more than any stated margin, and it's otherwise too close to tell if one is within that margin. Signs are counted likewise. A percentage is null where the mean size is within the margin. Agreement between methods doesn't show that they're right.", "quantities": [{"quantity": "adsorption energy, in eV", "methods_and_checks": ["Plane-wave PAW DFT, with one adsorbate in a periodic slab's cell. A learned potential proposed the poses, r²SCAN+rVV10 relaxed the best, and the other functionals took its lowest structure, which they relaxed again on metals and left as it was elsewhere, so another form may be lower in them. Each value is for the lowest structure found in which the adsorbate stays whole, counted from the clean slab and the free adsorbate, and is negative for binding. A member that reacted in every start, or in effect in its lowest structure, is missing. Reactions weren't searched for and no barrier was calculated, so a member with no remark on a lower product may be only metastable too. Members can also differ in their cell, as each one's coverage shows, and unlike surfaces in their slab's thickness and in how fully they're ended."], "members": [{"member": "bare α-Al₂O₃(0001)", "note": "0.7 per nm²; Si bonded to the surface's O at 1.70 Å; the search also met a lower product of a reaction, at -3.14 eV in r²SCAN+rVV10; its class is unchecked against measurements", "r²SCAN+rVV10": -1.19, "rev-vdW-DF2": -1.02, "RPBE-D3": -1.08, "HSE06-D3": -1.3, "ωB97M-V": -1.09}, {"member": "bare α-Al₂O₃(1-102)", "note": "0.8 per nm²; Si bonded to the surface's O at 1.68 Å; its class is unchecked against measurements", "r²SCAN+rVV10": -2.23, "rev-vdW-DF2": -1.99, "RPBE-D3": -1.92, "HSE06-D3": -2.41, "ωB97M-V": -2.3}, {"member": "bare amorphous Al₂O₃", "note": "0.9 per nm²; Cl bonded to the surface's Al at 2.48 Å; the search also met a lower product of a reaction, at -2.54 eV in r²SCAN+rVV10; its class is unchecked against measurements. ", "rev-vdW-DF2": -0.58, "RPBE-D3": -0.56, "HSE06-D3": -0.73, "ωB97M-V": -0.67}]}]}